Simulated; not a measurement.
{"series": "Fe clusters on Mo(110), with half a layer of O in threefold hollows (2×1)", "what_changes": "the number of atoms", "about": "These values are gathered from the members' own records, and the series may have further members that aren't given here. A pair of members is compared in the methods that have both. The methods disagree on it if two put it in opposite orders, each by more than any stated margin, and it's otherwise too close to tell if one is within that margin. Signs are counted likewise. A percentage is null where the mean size is within the margin. Agreement between methods doesn't show that they're right.", "quantities": [{"quantity": "energy per atom over the bulk metal, in eV", "methods_and_checks": ["Slab DFT in our DFT code, on the lowest flat and heaped clusters that a search with learned potentials and DFT found. Each semilocal method relaxed those, and any hybrid's or VASP's values are single points. A positive binding is a gain. One that breaks or much stretches a bond of the slab counts as reacted, and is used only where no other was found, or where most clusters react. A cluster is heaped if an atom sits on top of others, or stands over 1.2 Å above one and clearly further from the slab, so an upright one counts. Any other is called flat, and can be tilted, puckered or even three-dimensional. Either may be a saddle. This method missed our own marks against measurements. In r²SCAN+rVV10, dimers' binding on metals had a median error of 47% (0.09 eV; always guessing the measured median gives 34%), too strong in 6 of 14, with the right sign in 10 of 11 changes over 0.1 eV. Lone atoms' binding, nearly all on metals, had a median error of 26% (0.53 eV; always guessing the measured median gives 15%), too strong in 21 of 26, with the right sign in 48 of 62 changes over 0.1 eV. Whether the flat cluster of six is the lower gave the observed wetting in 50 of 59 pairs, and wrongly said 'wets' in 9 and 'does not wet' in 0, while guessing that metals alone are wetted gets 50. No nitride, silica or passivated face was among these. The search can miss a form's lowest cluster, and the slab, its mesh or a sheet's cell can be too small. A search of twice the effort from another seed, on 25 random pairs whose surface mostly stays intact, ended over 0.1 eV lower for 8 of 129 structures and as much higher for 1 (by at most 1.2 eV, or 11% of that one's binding against free atoms). It found 6 forms that the first hadn't, and missed 3. With a denser mesh (and a metal one layer thicker) or a wider sheet, the binding per atom of 12 clusters of four against free atoms moved by at most 0.09 eV (2%). Heaped less flat moved by at most 0.11 eV (10% of its mean size), but for one case whose new search missed the lowest heap, by 2.0 eV."], "members": [{"member": "2 atoms", "note": "The surface reacts, and a lower structure may well have been missed.", "r²SCAN+rVV10": 1.21, "RPBE": 1.08}, {"member": "3 atoms", "note": "The surface reacts, and a lower structure may well have been missed.", "r²SCAN+rVV10": 0.94, "RPBE": 0.89}], "agreement": {"margin": 0.04, "RPBE against r²SCAN+rVV10": {"on_each_member's_sign": {"agree": 2, "disagree": 0}, "on_each_pair's_order": {"agree": 1, "disagree": 0}, "mean_difference": -0.09, "mean_absolute_difference_as_percent_of_the_mean_size": 8.4, "mean_absolute_difference_in_changes_between_members_as_percent_of_their_mean_size": 29.6}}}]}